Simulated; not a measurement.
{"subject": "Diffusion of Zn along the Σ7 (321)[-111] symmetric tilt boundary of Rh (fcc)", "series": ["Solutes and the host's own atoms diffusing along the Σ7 (321)[-111] symmetric tilt boundary of Rh (fcc), in which the moving element changes", "Diffusion of Zn along grain boundaries of Rh (fcc), in which the boundary changes", "Diffusion of Zn along the Σ7 (321)[-111] symmetric tilt boundary of metals, in which the host changes"], "method": "Plane-wave PAW r²SCAN, at a cutoff of 450 eV, with no spin–orbit coupling, zero-point energy, tunnelling or entropy. The periodic cell has 144 sites and one defect, 8.5 Å from its images. Its size is fixed, as are the atoms at its second boundary, 12.4 Å away. The perfect crystal's cell has 108 sites, and meshes that are about as dense. A learned potential proposed the defect's forms and the hops between them, some of several atoms at once, within about 4.5 Å of the boundary. An optimiser of ours then relaxed on r²SCAN's forces the forms that might be lowest, and the forms and saddles of the lowest routes, aiming at 0.03 eV/Å, on 5 k-points and with a Gaussian smearing of 0.25 eV. Those runs had no spin. It passed by those of the host's hops that the potential, corrected by the case's DFT results, put about 0.3 eV or more under their route's top. Hops in which atoms pass from site to site in a ring round the cell were left out. Each relaxed hop was traced from end to end, in steps that move no atom by more than about 1 Å, so a short one may have no points but its ends and its top. No frequencies were calculated. Each energy is a single point on 29 k-points, with a search for lower electronic states, extrapolated from a smearing of 0.15 eV. There the program solves a few k-points and interpolates to the rest, and the search's trials take a coarser mesh. The other methods are such single points on r²SCAN's deciding structures, on 29 k-points, scaled to their own volume of Rh: PBEsol (360 eV, lengths × 0.9943) and RPBE (360 eV, lengths × 1.0142). Lengths, charges and moments are r²SCAN's. A route is a chain of hops that carries Zn on without end, at least partly along the named direction, and its migration barrier is its highest point over that defect's lowest form. A guest and its vacancy or extra atom travel together, within about half the cell's width, so routes on which they part are left out. Each activation energy counts from the lowest state in its own cell, so where the boundary binds the mover it can have a higher one than the crystal and still carry more. An activation energy adds the cost of forming that defect from the lowest state of Zn in the same cell, with the host's atoms taken from or given to the perfect crystal.", "known_errors": "In random cases without a gap, a second search, twice as hard and on another potential, changed the easiest direction's value by 0.03 eV on average (2% of the mean value), and by over 0.1 eV in 4 of 32, and the other direction's by 0.02 eV on average (1% of the mean value), and by over 0.1 eV in 3 of 32. In tests, mostly of metals' grain boundaries, a new search in a cell of about twice the area changed the easiest direction's value by 0.15 eV on average (8% of the mean value), and by over 0.1 eV in 7 of 12, and the other direction's by 0.13 eV on average (6% of the mean value), and by over 0.1 eV in 3 of 11. One ordered boundary or interface at 0 K isn't a real one, which is more disordered and has many routes.", "lab_check": "This sort missed its lab check, of activation energies in metals. Differences between guests in one metal were off by 0.41 eV, or 148% of their measured size. Differences between metals' self-diffusion were off by 0.50 eV, or 54% of their measured size. Most guests' measurements are of the triple product, which includes segregation, and were compared with the route's top over the guest in the perfect crystal. The median of three of our higher-energy boundaries stood for a polycrystal. Each was taken in its easiest direction, though a real polycrystal needs the harder ones too.", "clean_boundary": {"method": "r²SCAN", "crystal": "fcc", "sigma": 7, "disorientation_deg": 38.21, "energy_J_m2": 1.349, "excess_volume_A": 0.25, "work_of_separation_J_m2": 4.01, "roomiest_hole_radius_A": 2.13, "roomiest_hole_radius_in_the_bulk_A": 1.9, "repeat_in_coincidence_cells": 1, "found_by": "A search of 1,778 trials on interatomic potentials, ranked by the learned PET-MAD, varied the grains' slide, the boundary's number of atoms and its repeat, at the crystal's composition. r²SCAN relaxed the lowest candidates, and this is the lowest of those that ended soundly, or the simplest that ties with it."}, "doubts": ["Some of these results are doubtful; see the notes after them."], "in_the_perfect_crystal": [{"defect": "Zn on a site", "searched": {"PET-MAD": {"starts": 5, "forms": 1}, "r²SCAN": {"forms": 1}}, "forms": [{"form": "A", "Zn": {"neighbours_A": {"Rh": [2.69, 2.69, 2.69, 2.69, 2.69, 2.69, 2.69, 2.69, 2.69, 2.69, 2.69, 2.69]}, "next_atom_beyond_those_A": 3.79, "Voronoi_volume_A3": 13.7, "from_the_nearest_Rh_site_A": 0.0, "Bader_charge_e": 0.52}, "over_the_lowest_form_eV": {"r²SCAN": 0.0}}], "lowest_form_over_the_lowest_state_of_Zn_here_eV": {"r²SCAN": 0.0, "PBEsol": 0.0, "RPBE": 0.0}}, {"defect": "Zn in place of Rh, with one Rh vacancy", "searched": {"PET-MAD": {"starts": 20, "forms": 5, "paths": 11}, "r²SCAN": {"forms": 4, "paths": 2, "further_tops_looked_at": 2}}, "forms": [{"form": "A", "Zn": {"neighbours_A": {"Rh": [2.68, 2.68, 2.68, 2.68, 2.69, 2.69, 2.7, 2.7, 2.7, 2.7, 2.71, 2.73]}, "next_atom_beyond_those_A": 3.77, "Voronoi_volume_A3": 13.8, "from_the_nearest_Rh_site_A": 0.03, "Bader_charge_e": 0.53}, "emptiest_Rh_site_before_it_was_emptied": {"neighbours_A": {"Rh": [2.69, 2.69, 2.69, 2.69, 2.69, 2.69, 2.69, 2.69, 2.69, 2.69, 2.69, 2.69]}, "next_atom_beyond_those_A": 3.8, "Voronoi_volume_A3": 13.7}, "nearest_atom_to_that_site_now_A": 2.63, "Zn_to_that_A": 5.35, "over_the_lowest_form_eV": {"r²SCAN": 0.0}}, {"form": "B", "Zn": {"neighbours_A": {"Rh": [2.65, 2.65, 2.65, 2.65, 2.67, 2.68, 2.72, 2.72, 2.72, 2.72, 2.76]}, "next_atom_beyond_those_A": 3.7, "Voronoi_volume_A3": 14.9, "from_the_nearest_Rh_site_A": 0.08, "Bader_charge_e": 0.5}, "emptiest_Rh_site_before_it_was_emptied": {"neighbours_A": {"Rh": [2.69, 2.69, 2.69, 2.69, 2.69, 2.69, 2.69, 2.69, 2.69, 2.69, 2.69, 2.69]}, "next_atom_beyond_those_A": 3.8, "Voronoi_volume_A3": 13.7}, "nearest_atom_to_that_site_now_A": 2.61, "Zn_to_that_A": 2.61, "over_the_lowest_form_eV": {"r²SCAN": 0.01}}, {"form": "C", "Zn": {"neighbours_A": {"Rh": [2.68, 2.68, 2.68, 2.69, 2.69, 2.69, 2.69, 2.69, 2.69, 2.69, 2.71, 2.71]}, "next_atom_beyond_those_A": 3.79, "Voronoi_volume_A3": 13.8, "from_the_nearest_Rh_site_A": 0.0, "Bader_charge_e": 0.51}, "emptiest_Rh_site_before_it_was_emptied": {"neighbours_A": {"Rh": [2.69, 2.69, 2.69, 2.69, 2.69, 2.69, 2.69, 2.69, 2.69, 2.69, 2.69, 2.69]}, "next_atom_beyond_those_A": 3.8, "Voronoi_volume_A3": 13.7}, "nearest_atom_to_that_site_now_A": 2.64, "Zn_to_that_A": 4.65, "over_the_lowest_form_eV": {"r²SCAN": 0.03}}, {"form": "D", "Zn": {"neighbours_A": {"Rh": [2.68, 2.68, 2.69, 2.69, 2.69, 2.69, 2.69, 2.69, 2.69, 2.69, 2.7, 2.7]}, "next_atom_beyond_those_A": 3.79, "Voronoi_volume_A3": 13.8, "from_the_nearest_Rh_site_A": 0.0, "Bader_charge_e": 0.51}, "emptiest_Rh_site_before_it_was_emptied": {"neighbours_A": {"Rh": [2.69, 2.69, 2.69, 2.69, 2.69, 2.69, 2.69, 2.69, 2.69, 2.69, 2.69, 2.69]}, "next_atom_beyond_those_A": 3.8, "Voronoi_volume_A3": 13.7}, "nearest_atom_to_that_site_now_A": 2.64, "Zn_to_that_A": 6.01, "over_the_lowest_form_eV": {"r²SCAN": 0.07}}], "lowest_form_over_the_lowest_state_of_Zn_here_eV": {"r²SCAN": 1.78, "PBEsol": 2.0, "RPBE": 1.65}, "main_hops": [{"hop": 1, "between_forms": ["B", "B"], "atoms_that_move_A": [["Zn", 2.53]], "Zn_at_the_top": {"neighbours_A": {"Rh": [2.43, 2.43, 2.43, 2.43]}, "next_atom_beyond_those_A": 2.94, "Voronoi_volume_A3": 17.1, "Bader_charge_e": 0.53}, "top_over_its_two_ends_eV": {"r²SCAN": [0.7, 0.7]}, "top_over_the_lowest_form_eV": {"r²SCAN": 0.71}}, {"hop": 2, "between_forms": ["B", "B"], "atoms_that_move_A": [["Rh", 2.65]], "Rh_at_the_top": {"neighbours_A": {"Rh": [2.44, 2.48, 2.5, 2.85, 2.86, 2.97, 2.97], "Zn": [2.45]}, "next_atom_beyond_those_A": 3.47, "Voronoi_volume_A3": 17.2, "Bader_charge_e": -0.0}, "top_over_its_two_ends_eV": {"r²SCAN": [1.69, 1.69]}, "top_over_the_lowest_form_eV": {"r²SCAN": 1.7}}], "lowest_route_in_any_direction": {"hops_in_a_repeat": 4, "repeat_A": 2.69, "highest_hop": 2, "migration_barrier_eV": {"r²SCAN": 1.7, "PBEsol": 1.82, "RPBE": 1.59}}}, {"defect": "Zn as an interstitial, or on a site beside an interstitial Rh atom", "not_calculated": "The learned potential put this defect's forms, and any routes that it found, over 1 eV above another's."}], "at_the_boundary": [{"defect": "Zn on a site", "searched": {"PET-MAD": {"starts": 25, "forms": 9}, "r²SCAN": {"forms": 5}}, "forms": [{"form": "A", "Zn": {"height_A": 0.51, "neighbours_A": {"Rh": [2.47, 2.53, 2.55, 2.56, 2.57, 2.58, 2.62, 2.63, 2.71]}, "next_atom_beyond_those_A": 3.41, "Voronoi_volume_A3": 13.9, "from_the_nearest_Rh_site_A": 0.07, "Bader_charge_e": 0.42}, "over_the_lowest_form_eV": {"r²SCAN": 0.0}}, {"form": "B", "Zn": {"height_A": 3.39, "neighbours_A": {"Rh": [2.68, 2.68, 2.69, 2.69, 2.69, 2.7, 2.7, 2.7, 2.71, 2.72, 2.72, 2.75]}, "next_atom_beyond_those_A": 3.61, "Voronoi_volume_A3": 14.0, "from_the_nearest_Rh_site_A": 0.02, "Bader_charge_e": 0.52}, "over_the_lowest_form_eV": {"r²SCAN": 0.04}}, {"form": "C", "Zn": {"height_A": 0.87, "neighbours_A": {"Rh": [2.48, 2.53, 2.55, 2.61, 2.62, 2.71, 2.75, 2.8, 2.91, 2.92, 3.17]}, "next_atom_beyond_those_A": 3.52, "Voronoi_volume_A3": 15.0, "from_the_nearest_Rh_site_A": 0.05, "Bader_charge_e": 0.49}, "over_the_lowest_form_eV": {"r²SCAN": 0.09}}], "lowest_form_over_the_lowest_state_of_Zn_here_eV": {"r²SCAN": 0.0, "PBEsol": 0.0, "RPBE": 0.0}}, {"defect": "Zn in place of Rh, with one Rh vacancy", "searched": {"PET-MAD": {"starts": 292, "forms": 263, "paths": 382}, "r²SCAN": {"forms": 22, "paths": 17, "further_tops_looked_at": 15}}, "forms": [{"form": "A", "Zn": {"height_A": 0.24, "neighbours_A": {"Rh": [2.65, 2.67, 2.68, 2.73, 2.74, 2.77, 2.77, 2.77, 2.89, 3.21, 3.28, 3.36]}, "next_atom_beyond_those_A": 3.78, "Voronoi_volume_A3": 17.0, "from_the_nearest_Rh_site_A": 0.84, "Bader_charge_e": 0.52}, "emptiest_Rh_site_before_it_was_emptied": {"height_A": 0.52, "neighbours_A": {"Rh": [2.48, 2.52, 2.55, 2.58, 2.59, 2.6, 2.61, 2.64, 2.66]}, "next_atom_beyond_those_A": 3.45, "Voronoi_volume_A3": 14.0}, "nearest_atom_to_that_site_now_A": 1.7, "Zn_to_that_A": 1.7, "over_the_lowest_form_eV": {"r²SCAN": 0.0}}, {"form": "B", "Zn": {"height_A": 0.68, "neighbours_A": {"Rh": [2.47, 2.49, 2.66, 2.68, 2.77, 2.78, 2.86, 2.86, 2.93, 3.1]}, "next_atom_beyond_those_A": 3.24, "Voronoi_volume_A3": 16.3, "from_the_nearest_Rh_site_A": 0.52, "Bader_charge_e": 0.49}, "emptiest_Rh_site_before_it_was_emptied": {"height_A": 0.52, "neighbours_A": {"Rh": [2.48, 2.52, 2.55, 2.58, 2.59, 2.6, 2.61, 2.64, 2.66]}, "next_atom_beyond_those_A": 3.45, "Voronoi_volume_A3": 14.0}, "nearest_atom_to_that_site_now_A": 2.1, "Zn_to_that_A": 2.1, "over_the_lowest_form_eV": {"r²SCAN": 0.11}}, {"form": "C", "Zn": {"height_A": 0.5, "neighbours_A": {"Rh": [2.48, 2.52, 2.52, 2.54, 2.56, 2.57, 2.61, 2.61, 2.72]}, "next_atom_beyond_those_A": 3.46, "Voronoi_volume_A3": 13.7, "from_the_nearest_Rh_site_A": 0.09, "Bader_charge_e": 0.42}, "emptiest_Rh_site_before_it_was_emptied": {"height_A": 0.52, "neighbours_A": {"Rh": [2.48, 2.52, 2.55, 2.58, 2.59, 2.6, 2.61, 2.64, 2.66]}, "next_atom_beyond_those_A": 3.45, "Voronoi_volume_A3": 14.0}, "nearest_atom_to_that_site_now_A": 2.12, "Zn_to_that_A": 4.61, "over_the_lowest_form_eV": {"r²SCAN": 0.13}}, {"form": "D", "Zn": {"height_A": 0.49, "neighbours_A": {"Rh": [2.47, 2.53, 2.55, 2.55, 2.56, 2.58, 2.59, 2.61, 2.67]}, "next_atom_beyond_those_A": 3.43, "Voronoi_volume_A3": 13.7, "from_the_nearest_Rh_site_A": 0.08, "Bader_charge_e": 0.41}, "emptiest_Rh_site_before_it_was_emptied": {"height_A": 0.52, "neighbours_A": {"Rh": [2.48, 2.52, 2.55, 2.58, 2.59, 2.6, 2.61, 2.64, 2.66]}, "next_atom_beyond_those_A": 3.45, "Voronoi_volume_A3": 14.0}, "nearest_atom_to_that_site_now_A": 2.19, "Zn_to_that_A": 3.52, "over_the_lowest_form_eV": {"r²SCAN": 0.17}}, {"form": "E", "Zn": {"height_A": 0.83, "neighbours_A": {"Rh": [2.53, 2.57, 2.57, 2.64, 2.66, 2.72, 2.74, 2.75, 2.79, 2.88, 3.11]}, "next_atom_beyond_those_A": 3.48, "Voronoi_volume_A3": 14.9, "from_the_nearest_Rh_site_A": 0.05, "Bader_charge_e": 0.48}, "emptiest_Rh_site_before_it_was_emptied": {"height_A": 0.85, "neighbours_A": {"Rh": [2.48, 2.52, 2.6, 2.62, 2.64, 2.68, 2.73, 2.77, 2.89, 2.91]}, "next_atom_beyond_those_A": 3.2, "Voronoi_volume_A3": 14.9}, "nearest_atom_to_that_site_now_A": 2.24, "Zn_to_that_A": 3.73, "over_the_lowest_form_eV": {"r²SCAN": 0.5}}, {"form": "F", "Zn": {"height_A": 0.91, "neighbours_A": {"Rh": [2.48, 2.5, 2.6, 2.6, 2.64, 2.69, 2.78, 2.79, 2.92]}, "next_atom_beyond_those_A": 3.31, "Voronoi_volume_A3": 16.0, "from_the_nearest_Rh_site_A": 0.11, "Bader_charge_e": 0.48}, "emptiest_Rh_site_before_it_was_emptied": {"height_A": 1.38, "neighbours_A": {"Rh": [2.55, 2.61, 2.63, 2.66, 2.68, 2.68, 2.72, 2.72, 2.73, 2.74, 2.91]}, "next_atom_beyond_those_A": 3.59, "Voronoi_volume_A3": 14.5}, "nearest_atom_to_that_site_now_A": 2.36, "Zn_to_that_A": 2.58, "over_the_lowest_form_eV": {"r²SCAN": 0.63}}], "lowest_form_over_the_lowest_state_of_Zn_here_eV": {"r²SCAN": 0.88, "PBEsol": 0.98, "RPBE": 0.73}, "main_hops": [{"hop": 1, "between_forms": ["A", "D"], "atoms_that_move_A": [["Rh", 2.26], ["Zn", 1.72]], "Zn_at_the_top": {"height_A": 0.44, "neighbours_A": {"Rh": [2.54, 2.56, 2.57, 2.58, 2.58, 2.65, 2.68, 2.7, 2.71]}, "next_atom_beyond_those_A": 3.4, "Voronoi_volume_A3": 15.0, "Bader_charge_e": 0.45}, "top_over_its_two_ends_eV": {"r²SCAN": [0.64, 0.47]}, "top_over_the_lowest_form_eV": {"r²SCAN": 0.64}}, {"hop": 2, "between_forms": ["one that isn't listed", "F"], "atoms_that_move_A": [["Rh", 2.33]], "Rh_at_the_top": {"height_A": 0.58, "neighbours_A": {"Zn": [2.48], "Rh": [2.52, 2.58, 2.6, 2.7, 2.71, 2.73, 2.78, 2.84]}, "next_atom_beyond_those_A": 3.14, "Voronoi_volume_A3": 15.5, "Bader_charge_e": -0.08}, "top_over_the_lowest_form_eV": {"r²SCAN": 0.95}}, {"hop": 3, "between_forms": ["E", "F"], "atoms_that_move_A": [["Rh", 2.82]], "Rh_at_the_top": {"height_A": 0.56, "neighbours_A": {"Rh": [2.43, 2.54, 2.58, 2.61, 2.81, 3.04, 3.1], "Zn": [2.6]}, "next_atom_beyond_those_A": 3.27, "Voronoi_volume_A3": 17.0, "Bader_charge_e": -0.02}, "top_over_its_two_ends_eV": {"r²SCAN": [0.45, 0.32]}, "top_over_the_lowest_form_eV": {"r²SCAN": 0.95}}, {"hop": 4, "between_forms": ["one that isn't listed", "D"], "atoms_that_move_A": [["Rh", 2.09]], "Rh_at_the_top": {"height_A": 0.48, "neighbours_A": {"Rh": [2.37, 2.47, 2.5]}, "next_atom_beyond_those_A": 2.77, "Voronoi_volume_A3": 17.3, "Bader_charge_e": 0.04}, "top_over_the_lowest_form_eV": {"r²SCAN": 0.95}}], "lowest_route_along_[-111]": {"hops_in_a_repeat": 16, "repeat_A": {"[-111]": 2.19, "[1-45]": 8.21}, "highest_hop": 4, "migration_barrier_eV": {"r²SCAN": 0.95, "PBEsol": 1.05, "RPBE": 0.93}}, "lowest_route_along_[1-45]": {"hops_in_a_repeat": 16, "repeat_A": {"[-111]": 2.19, "[1-45]": 8.21}, "highest_hop": 4, "migration_barrier_eV": {"r²SCAN": 0.95, "PBEsol": 1.05, "RPBE": 0.93}}}, {"defect": "Zn as an interstitial, or on a site beside an interstitial Rh atom", "searched": {"PET-MAD": {"starts": 174, "forms": 28, "paths": 275}, "r²SCAN": {"forms": 5, "paths": 7, "further_tops_looked_at": 1}}, "forms": [{"form": "A", "Zn": {"height_A": 0.5, "neighbours_A": {"Rh": [2.35, 2.36, 2.4, 2.41, 2.42, 2.43, 2.57, 2.57, 2.62]}, "next_atom_beyond_those_A": 3.24, "Voronoi_volume_A3": 11.7, "from_the_nearest_Rh_site_A": 2.07, "Bader_charge_e": 0.4}, "over_the_lowest_form_eV": {"r²SCAN": 0.0}}, {"form": "B", "Zn": {"height_A": 1.14, "neighbours_A": {"Rh": [2.43, 2.43, 2.55, 2.55, 2.56, 2.57, 2.71, 2.72, 2.72, 2.85]}, "next_atom_beyond_those_A": 3.44, "Voronoi_volume_A3": 13.9, "from_the_nearest_Rh_site_A": 0.46, "Bader_charge_e": 0.47}, "Rh_atom_farthest_off_a_site": {"height_A": 0.48, "neighbours_A": {"Rh": [2.38, 2.4, 2.44, 2.47, 2.47, 2.53, 2.54, 2.66], "Zn": [2.43]}, "next_atom_beyond_those_A": 3.21, "Voronoi_volume_A3": 12.1, "from_the_nearest_Rh_site_A": 2.02}, "Zn_to_that_A": 2.43, "host_atoms_well_off_their_sites": 1, "over_the_lowest_form_eV": {"r²SCAN": 0.62}}, {"form": "C", "Zn": {"height_A": 0.68, "neighbours_A": {"Rh": [2.42, 2.43, 2.49, 2.5, 2.53, 2.63, 2.69, 2.77, 2.94, 3.0]}, "next_atom_beyond_those_A": 3.21, "Voronoi_volume_A3": 13.8, "from_the_nearest_Rh_site_A": 0.3, "Bader_charge_e": 0.44}, "Rh_atom_farthest_off_a_site": {"height_A": 0.4, "neighbours_A": {"Rh": [2.35, 2.42, 2.44, 2.47, 2.49, 2.58, 2.59, 2.6], "Zn": [2.42]}, "next_atom_beyond_those_A": 3.37, "Voronoi_volume_A3": 12.2, "from_the_nearest_Rh_site_A": 2.0}, "Zn_to_that_A": 2.42, "host_atoms_well_off_their_sites": 1, "over_the_lowest_form_eV": {"r²SCAN": 0.63}}, {"form": "D", "Zn": {"height_A": 0.48, "neighbours_A": {"Rh": [2.55, 2.56, 2.56, 2.58, 2.62, 2.66, 2.67, 2.71, 2.74, 2.9]}, "next_atom_beyond_those_A": 3.24, "Voronoi_volume_A3": 14.5, "from_the_nearest_Rh_site_A": 0.18, "Bader_charge_e": 0.45}, "Rh_atom_farthest_off_a_site": {"height_A": 0.44, "neighbours_A": {"Rh": [2.36, 2.43, 2.44, 2.45, 2.45, 2.46, 2.57, 2.64], "Zn": [2.58]}, "next_atom_beyond_those_A": 3.26, "Voronoi_volume_A3": 12.2, "from_the_nearest_Rh_site_A": 2.0}, "Zn_to_that_A": 2.58, "host_atoms_well_off_their_sites": 1, "over_the_lowest_form_eV": {"r²SCAN": 0.66}}], "lowest_form_over_the_lowest_state_of_Zn_here_eV": {"r²SCAN": 1.06, "PBEsol": 1.15, "RPBE": 1.04}, "main_hops": [{"hop": 1, "between_forms": ["A", "C"], "atoms_that_move_A": [["Zn", 2.39], ["Rh", 2.09]], "Zn_at_the_top": {"height_A": 0.58, "neighbours_A": {"Rh": [2.32, 2.34, 2.37, 2.48, 2.51, 2.56, 2.77, 2.84]}, "next_atom_beyond_those_A": 2.97, "Voronoi_volume_A3": 13.5, "Bader_charge_e": 0.45}, "top_over_its_two_ends_eV": {"r²SCAN": [1.56, 0.93]}, "top_over_the_lowest_form_eV": {"r²SCAN": 1.56}}, {"hop": 2, "between_forms": ["A", "D"], "atoms_that_move_A": [["Rh", 2.43], ["Zn", 2.12]], "Zn_at_the_top": {"height_A": 0.29, "neighbours_A": {"Rh": [2.35, 2.38, 2.48, 2.51, 2.53, 2.55, 2.7, 2.74]}, "next_atom_beyond_those_A": 3.04, "Voronoi_volume_A3": 14.0, "Bader_charge_e": 0.48}, "top_over_its_two_ends_eV": {"r²SCAN": [1.61, 0.95]}, "top_over_the_lowest_form_eV": {"r²SCAN": 1.61}}, {"hop": 3, "between_forms": ["C", "B"], "atoms_that_move_A": [["Zn", 2.39], ["Rh", 2.15], ["Rh", 2.06]], "Zn_at_the_top": {"height_A": 0.08, "neighbours_A": {"Rh": [2.6, 2.64, 2.69, 2.71, 2.73, 2.75, 2.76, 2.81, 2.9, 2.92, 3.0]}, "next_atom_beyond_those_A": 3.51, "Voronoi_volume_A3": 16.1, "Bader_charge_e": 0.52}, "top_over_its_two_ends_eV": {"r²SCAN": [1.1, 1.12]}, "top_over_the_lowest_form_eV": {"r²SCAN": 1.73}}], "lowest_route_along_[-111]": {"hops_in_a_repeat": 6, "repeat_A": {"[-111]": 6.58, "[1-45]": 0.0}, "highest_hop": 2, "migration_barrier_eV": {"r²SCAN": 1.61, "PBEsol": 1.69, "RPBE": 1.37}}, "lowest_route_along_[1-45]": {"hops_in_a_repeat": 3, "repeat_A": {"[-111]": 2.2, "[1-45]": 4.11}, "highest_hop": 3, "migration_barrier_eV": {"r²SCAN": 1.73, "PBEsol": 1.82, "RPBE": 1.41}}}], "result": {"in the perfect crystal": {"carried_in_r²SCAN_by": "Zn in place of Rh, with one Rh vacancy", "activation_energy_eV": {"r²SCAN": 3.48, "PBEsol": 3.81, "RPBE": 3.24}}, "along [-111]": {"carried_in_r²SCAN_by": "Zn in place of Rh, with one Rh vacancy", "activation_energy_eV": {"r²SCAN": 1.84, "PBEsol": 2.03, "RPBE": 1.66}}, "along [1-45]": {"carried_in_r²SCAN_by": "Zn in place of Rh, with one Rh vacancy", "activation_energy_eV": {"r²SCAN": 1.84, "PBEsol": 2.03, "RPBE": 1.66}}, "segregation_energy_eV_negative_if_bound": {"r²SCAN": -0.14, "PBEsol": -0.22, "RPBE": -0.14}, "easiest_top_over_the_lowest_state_in_the_perfect_crystal_eV": {"r²SCAN": 1.7, "PBEsol": 1.81, "RPBE": 1.52}, "easiest_direction_less_the_perfect_crystal_eV": {"r²SCAN": -1.65, "PBEsol": -1.79, "RPBE": -1.58}, "agreement": "The methods agree on the sign. In r²SCAN, PBEsol and RPBE the activation energy is lower along the boundary. They span 0.21 eV, or 12% of the largest.", "with_the_segregation_energy_counted": {"about": "That difference plus the segregation energy is the change in the activation energy of the flux of Zn, while it's dilute and in equilibrium with the perfect crystal. A strongly bound one soon fills its sites, and then gains less.", "easiest_direction_less_the_perfect_crystal_eV": {"r²SCAN": -1.78, "PBEsol": -2.0, "RPBE": -1.72}, "agreement": "The methods agree on the sign. In r²SCAN, PBEsol and RPBE that flux has a lower activation energy along the boundary. They span 0.28 eV, or 14% of the largest."}, "log10_rates": {"about": "The common logarithm of (kT/h) exp(−E/kT), per second, with that activation energy as E. The prefactor is assumed, and entropies and correlation are left out, so it may be off by a few powers of ten.", "at_100_C": {"easiest direction": {"r²SCAN": -12.0, "PBEsol": -14.5, "RPBE": -9.5, "spread": 5.0}, "perfect crystal": {"r²SCAN": -34.1, "PBEsol": -38.6, "RPBE": -30.9, "spread": 7.7}}, "at_400_C": {"easiest direction": {"r²SCAN": -0.6, "PBEsol": -2.1, "RPBE": 0.7, "spread": 2.8}, "perfect crystal": {"r²SCAN": -12.9, "PBEsol": -15.4, "RPBE": -11.1, "spread": 4.3}}}}, "structures": {"of": "Zn in place of Rh, with one Rh vacancy, at the boundary, relaxed in r²SCAN", "cell_A": [[8.7772, -4.1051, 0.0], [2.1943, 8.2103, 0.0], [0.0, 0.0, 24.8754]], "boundary_at_z_A": 12.44, "symbols": "Rh Rh Rh Rh Rh Rh Rh Rh Rh Rh Rh Rh Rh Rh Rh Rh Rh Rh Rh Rh Rh Rh Rh Rh Rh Rh Rh Rh Rh Rh Rh Rh Rh Rh Rh Rh Rh Rh Rh Rh Rh Rh Rh Rh Rh Rh Rh Rh Rh Rh Rh Rh Rh Rh Rh Rh Rh Rh Rh Rh Rh Rh Rh Rh Rh Rh Rh Rh Rh Rh Rh Rh Rh Rh Rh Rh Rh Rh Rh Rh Rh Rh Rh Rh Rh Rh Rh Rh Rh Rh Rh Rh Rh Rh Rh Rh Rh Rh Rh Rh Rh Rh Rh Rh Rh Rh Rh Rh Rh Rh Rh Rh Rh Rh Rh Rh Rh Rh Rh Rh Rh Rh Rh Rh Rh Rh Rh Rh Rh Rh Rh Rh Rh Rh Rh Rh Rh Rh Rh Rh Rh Rh Zn", "lowest_form_A": [[2.66, 3.67, 0.52], [0.66, 5.29, 0.85], [0.54, 2.43, 1.38], [-1.68, 3.95, 1.9], [1.61, 3.95, 22.97], [1.64, 6.53, 23.5], [-0.44, 1.18, 24.03], [-0.63, 3.67, 24.35], [9.25, 3.67, 0.52], [7.24, 5.29, 0.85], [7.12, 2.43, 1.38], [4.9, 3.95, 1.9], [8.19, 3.95, 22.97], [8.22, 6.53, 23.5], [6.14, 1.18, 24.03], [5.96, 3.67, 24.35], [7.05, 7.78, 0.52], [5.04, 9.39, 0.85], [4.93, 6.53, 1.38], [2.71, 8.06, 1.9], [6.0, 8.06, 22.97], [6.02, 10.64, 23.5], [3.95, 5.29, 24.03], [3.76, 7.78, 24.35], [2.75, 5.44, 2.43], [2.74, 2.78, 2.96], [0.54, 4.24, 3.42], [0.56, 1.61, 3.96], [-1.64, 3.08, 4.45], [2.76, 4.54, 4.98], [0.56, 6.0, 5.48], [0.56, 3.36, 5.97], [0.57, 0.74, 6.51], [2.75, 6.32, 6.99], [2.76, 3.67, 7.51], [0.56, 5.13, 8.02], [0.56, 2.49, 8.53], [-1.62, 3.96, 9.04], [2.75, 5.46, 9.55], [2.75, 2.78, 10.06], [0.59, 4.26, 10.56], [0.61, 1.64, 11.1], [2.79, 4.62, 11.95], [-0.47, 4.52, 12.95], [1.5, 2.76, 13.16], [1.61, 5.77, 13.84], [3.84, 4.25, 14.32], [-0.55, 2.75, 14.82], [-0.57, 5.43, 15.37], [1.63, 3.96, 15.81], [1.62, 6.61, 16.36], [3.81, 5.14, 16.85], [-0.57, 3.66, 17.38], [1.62, 2.21, 17.87], [1.63, 4.85, 18.37], [1.62, 7.47, 18.91], [-0.56, 1.89, 19.4], [-0.56, 4.54, 19.9], [1.64, 3.07, 20.41], [1.63, 5.71, 20.93], [3.82, 4.24, 21.45], [-0.56, 2.78, 21.92], [-0.55, 5.43, 22.44], [9.33, 5.44, 2.43], [9.32, 2.77, 2.95], [7.12, 4.25, 3.42], [7.14, 1.61, 3.94], [4.95, 3.08, 4.46], [9.34, 4.54, 4.98], [7.14, 6.0, 5.48], [7.14, 3.36, 5.96], [7.15, 0.74, 6.5], [9.33, 6.31, 6.99], [9.34, 3.66, 7.49], [7.15, 5.12, 8.02], [7.15, 2.49, 8.52], [4.96, 3.96, 9.05], [9.37, 5.42, 9.51], [9.36, 2.77, 10.04], [7.2, 4.26, 10.58], [7.14, 1.67, 11.06], [9.23, 6.97, 11.61], [9.53, 4.47, 11.92], [6.08, 4.56, 12.95], [8.07, 2.91, 13.25], [8.21, 5.78, 13.77], [10.43, 4.25, 14.34], [5.98, 2.76, 14.82], [6.0, 5.46, 15.34], [8.19, 3.95, 15.82], [8.21, 6.59, 16.34], [10.4, 5.13, 16.86], [6.01, 3.67, 17.37], [8.2, 2.21, 17.89], [8.21, 4.85, 18.37], [8.2, 7.47, 18.9], [6.02, 1.9, 19.39], [6.02, 4.54, 19.89], [8.22, 3.08, 20.42], [8.22, 5.72, 20.93], [10.4, 4.24, 21.46], [6.02, 2.77, 21.92], [6.03, 5.43, 22.44], [7.14, 9.54, 2.43], [7.13, 6.88, 2.95], [4.93, 8.35, 3.42], [4.94, 5.72, 3.95], [2.75, 7.18, 4.45], [7.14, 8.65, 4.98], [4.95, 10.12, 5.5], [4.94, 7.48, 5.97], [4.95, 4.85, 6.51], [7.15, 10.42, 6.99], [7.14, 7.77, 7.49], [4.95, 9.24, 8.03], [4.94, 6.6, 8.53], [2.78, 8.06, 9.08], [7.16, 9.55, 9.51], [7.14, 6.88, 10.03], [4.98, 8.36, 10.6], [4.92, 5.77, 11.04], [6.99, 11.12, 11.63], [7.24, 8.63, 11.94], [5.79, 7.07, 13.22], [5.96, 9.84, 13.79], [8.24, 8.35, 14.32], [3.8, 6.92, 14.83], [3.82, 9.52, 15.31], [6.01, 8.07, 15.81], [6.0, 10.7, 16.33], [8.2, 9.23, 16.86], [3.81, 7.78, 17.38], [6.01, 6.32, 17.88], [6.02, 8.96, 18.37], [6.01, 11.58, 18.89], [3.83, 6.0, 19.39], [3.83, 8.64, 19.9], [6.02, 7.19, 20.42], [6.02, 9.83, 20.92], [8.21, 8.35, 21.45], [3.82, 6.88, 21.92], [3.84, 9.54, 22.44], [3.11, 7.36, 12.19]], "top_of_the_easiest_route_A": [[2.66, 3.67, 0.52], [0.66, 5.29, 0.85], [0.54, 2.43, 1.38], [-1.68, 3.95, 1.9], [1.61, 3.95, 22.97], [1.64, 6.53, 23.5], [-0.44, 1.18, 24.03], [-0.63, 3.67, 24.35], [9.25, 3.67, 0.52], [7.24, 5.29, 0.85], [7.12, 2.43, 1.38], [4.9, 3.95, 1.9], [8.19, 3.95, 22.97], [8.22, 6.53, 23.5], [6.14, 1.18, 24.03], [5.96, 3.67, 24.35], [7.05, 7.78, 0.52], [5.04, 9.39, 0.85], [4.93, 6.53, 1.38], [2.71, 8.06, 1.9], [6.0, 8.06, 22.97], [6.02, 10.64, 23.5], [3.95, 5.29, 24.03], [3.76, 7.78, 24.35], [2.74, 5.43, 2.44], [2.72, 2.76, 2.95], [0.52, 4.23, 3.43], [0.52, 1.6, 3.95], [-1.67, 3.05, 4.46], [2.71, 4.51, 4.99], [0.52, 5.97, 5.49], [0.5, 3.33, 5.98], [0.5, 0.71, 6.51], [2.7, 6.28, 7.0], [2.68, 3.63, 7.51], [0.5, 5.08, 8.04], [0.48, 2.45, 8.56], [-1.71, 3.89, 9.03], [2.67, 5.39, 9.53], [2.65, 2.72, 10.07], [0.47, 4.2, 10.69], [0.42, 1.57, 11.1], [2.6, 7.06, 11.6], [-0.55, 5.63, 12.92], [1.31, 3.02, 13.13], [1.74, 5.82, 13.83], [3.98, 4.32, 14.26], [-0.52, 2.86, 14.86], [-0.48, 5.48, 15.42], [1.72, 4.01, 15.78], [1.7, 6.65, 16.36], [3.89, 5.16, 16.85], [-0.5, 3.71, 17.39], [1.7, 2.25, 17.88], [1.69, 4.88, 18.37], [1.68, 7.51, 18.9], [-0.51, 1.93, 19.39], [-0.52, 4.56, 19.91], [1.67, 3.1, 20.42], [1.66, 5.74, 20.93], [3.84, 4.26, 21.46], [-0.54, 2.79, 21.92], [-0.54, 5.45, 22.44], [9.32, 5.42, 2.44], [9.3, 2.76, 2.96], [7.1, 4.23, 3.41], [7.11, 1.6, 3.95], [4.91, 3.06, 4.45], [9.29, 4.51, 4.98], [7.1, 5.97, 5.48], [7.08, 3.34, 5.96], [7.1, 0.7, 6.49], [9.28, 6.27, 7.01], [9.27, 3.63, 7.51], [7.08, 5.09, 8.01], [7.06, 2.45, 8.47], [4.85, 3.92, 9.05], [9.26, 5.38, 9.59], [9.26, 2.7, 10.08], [7.08, 4.18, 10.49], [7.0, 1.56, 10.9], [9.27, 7.12, 11.78], [9.18, 4.34, 12.08], [6.45, 4.42, 12.94], [8.3, 5.87, 13.89], [10.5, 4.31, 14.32], [6.14, 2.78, 14.82], [6.11, 5.46, 15.37], [8.3, 4.0, 15.84], [8.27, 6.66, 16.37], [10.46, 5.19, 16.85], [6.07, 3.7, 17.38], [8.26, 2.25, 17.9], [8.26, 4.88, 18.38], [8.26, 7.5, 18.92], [6.07, 1.92, 19.4], [6.06, 4.57, 19.9], [8.26, 3.1, 20.42], [8.24, 5.73, 20.93], [10.43, 4.26, 21.46], [6.04, 2.79, 21.92], [6.05, 5.45, 22.44], [7.12, 9.53, 2.44], [7.1, 6.87, 2.95], [4.9, 8.33, 3.42], [4.91, 5.7, 3.95], [2.72, 7.16, 4.47], [7.1, 8.62, 4.98], [4.9, 10.08, 5.48], [4.89, 7.44, 5.99], [4.89, 4.81, 6.51], [7.07, 10.38, 6.98], [7.08, 7.73, 7.5], [4.86, 9.19, 8.02], [4.89, 6.54, 8.56], [2.68, 8.02, 9.05], [7.02, 9.5, 9.5], [7.1, 6.83, 10.09], [4.89, 8.29, 10.56], [4.95, 5.68, 11.12], [7.02, 11.16, 11.62], [7.13, 8.64, 11.95], [3.97, 8.69, 12.96], [5.9, 6.91, 13.22], [6.03, 9.98, 13.8], [8.37, 8.45, 14.25], [3.88, 6.94, 14.85], [3.89, 9.62, 15.34], [6.11, 8.12, 15.78], [6.1, 10.75, 16.34], [8.28, 9.28, 16.86], [3.89, 7.82, 17.37], [6.07, 6.35, 17.89], [6.08, 8.99, 18.36], [6.06, 11.61, 18.91], [3.87, 6.03, 19.39], [3.87, 8.67, 19.89], [6.06, 7.21, 20.42], [6.05, 9.84, 20.93], [8.23, 8.36, 21.47], [3.84, 6.89, 21.92], [3.85, 9.55, 22.44], [2.83, 4.54, 11.94]]}, "notes_on_the_results": {"doubts": ["For Zn as an interstitial, or on a site beside an interstitial Rh atom, at the boundary: its highest hop along [1-45] moves 3 atoms at once, by 6.6 Å in all, in a cell only 8.5 Å wide, so its barrier may depend on that width."]}, "run_times": ["search for forms and paths on the learned potential PET-MAD, 22 runs (107 to 145 atoms): 2 to 2,204 s each on 8 vCPUs (AMD EPYC, Intel Xeon).", "search for forms and paths on the learned potential PET-MAD, 2 runs (143 to 145 atoms): 1,704 to 1,777 s each on 16 vCPUs (Intel Xeon).", "force constants on the learned potential PET-MAD, from which DFT's optimiser starts, 22 runs (143 to 145 atoms): 38 to 178 s each on 8 vCPUs (AMD EPYC, Intel Xeon).", "r²SCAN relaxations of forms, paths and saddles in the DFT code, 26 runs (143 to 145 atoms): 13 to 170 s each on one H100.", "r²SCAN single point, with a search for lower electronic states, in the DFT code, 27 runs (107 to 145 atoms): 33 to 55 s each on one H100.", "PBEsol stresses of the perfect crystal, for its lattice, in the DFT code (1 atoms): 6 s on 16 vCPUs (AMD EPYC).", "PBEsol single point, with a search for lower electronic states, in the DFT code, 9 runs (143 to 145 atoms): 23 to 26 s each on one H100.", "RPBE stresses of the perfect crystal, for its lattice, in the DFT code (1 atoms): 5 s on 16 vCPUs (AMD EPYC).", "RPBE single point, with a search for lower electronic states, in the DFT code, 9 runs (143 to 145 atoms): 25 to 30 s each on one H100.", "r²SCAN single point, with a search for lower electronic states, in the DFT code, 2 runs (108 to 144 atoms): 39 to 45 s each on one H200.", "PBEsol single point, with a search for lower electronic states, in the DFT code (144 atoms): 28 s on one H200.", "RPBE single point, with a search for lower electronic states, in the DFT code (144 atoms): 24 s on one H200.", "r²SCAN relaxations of forms, paths and saddles in the DFT code, 6 runs (107 to 108 atoms): 239 to 545 s each on 8 vCPUs (AMD EPYC, AMD EPYC 9755).", "PBEsol single point, with a search for lower electronic states, in the DFT code, 5 runs (107 to 108 atoms): 139 to 459 s each on 8 vCPUs (AMD EPYC, AMD EPYC 9755).", "RPBE single point, with a search for lower electronic states, in the DFT code, 5 runs (107 to 108 atoms): 259 to 448 s each on 8 vCPUs (AMD EPYC, AMD EPYC 9755)."]}